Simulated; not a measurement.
{"series": "Adsorption of iPrOH on the bare nonpolar faces of hexagonal semiconductors", "what_changes": "the compound", "about": "These values are gathered from the members' own records, and the series may have further members that aren't given here. A pair of members is compared in the methods that have both. The methods disagree on it if two put it in opposite orders, each by more than any stated margin, and it's otherwise too close to tell if one is within that margin. Signs are counted likewise. A percentage is null where the mean size is within the margin. Agreement between methods doesn't show that they're right.", "quantities": [{"quantity": "adsorption energy, in eV", "methods_and_checks": ["Plane-wave PAW DFT, with one adsorbate in a periodic slab's cell. A learned potential proposed the poses, r²SCAN+rVV10 relaxed the best, and the other functionals took its lowest structure, which they relaxed again on metals and left as it was elsewhere, so another form may be lower in them. Each value is for the lowest structure found in which the adsorbate stays whole, counted from the clean slab and the free adsorbate, and is negative for binding. A member that reacted in every start, or in effect in its lowest structure, is missing. Reactions weren't searched for and no barrier was calculated, so a member with no remark on a lower product may be only metastable too. Members can also differ in their cell, as each one's coverage shows, and unlike surfaces in their slab's thickness and in how fully they're ended."], "members": [{"member": "bare AlN(10-10)", "note": "1.1 per nm²; O bonded to the surface's Al at 1.89 Å; the search also met a lower product of a reaction, at -3.32 eV in r²SCAN+rVV10; its class is unchecked against measurements", "r²SCAN+rVV10": -1.79, "rev-vdW-DF2": -1.63, "RPBE-D3": -1.56, "HSE06-D3": -1.82, "ωB97M-V": -1.82}, {"member": "bare GaN(10-10)", "note": "1.0 per nm²; O bonded to the surface's Ga at 1.99 Å, hydrogen-bonded; the search also met a lower product of a reaction, at -2.58 eV in r²SCAN+rVV10; its class is unchecked against measurements", "r²SCAN+rVV10": -1.82, "rev-vdW-DF2": -1.64, "RPBE-D3": -1.53, "HSE06-D3": -1.79, "ωB97M-V": -1.78}, {"member": "bare wurtzite ZnO(10-10)", "note": "0.7 per nm²; O bonded to the surface's Zn at 2.02 Å, hydrogen-bonded", "r²SCAN+rVV10": -1.64, "rev-vdW-DF2": -1.44, "RPBE-D3": -1.52, "HSE06-D3": -1.57, "ωB97M-V": -1.6}], "agreement": {"margin": 0.05, "all methods": {"on_each_member's_sign": {"agree": 3, "disagree": 0}, "on_each_pair's_order": {"agree": 0, "disagree": 0, "too_close_to_tell": 3}}, "rev-vdW-DF2 against r²SCAN+rVV10": {"on_each_member's_sign": {"agree": 3, "disagree": 0}, "on_each_pair's_order": {"agree": 2, "disagree": 0, "too_close_to_tell": 1}, "mean_difference": 0.18, "mean_absolute_difference_as_percent_of_the_mean_size": 10.3, "mean_absolute_difference_in_changes_between_members_as_percent_of_their_mean_size": 22.2}, "RPBE-D3 against r²SCAN+rVV10": {"on_each_member's_sign": {"agree": 3, "disagree": 0}, "on_each_pair's_order": {"agree": 0, "disagree": 0, "too_close_to_tell": 3}, "mean_difference": 0.213, "mean_absolute_difference_as_percent_of_the_mean_size": 12.2, "mean_absolute_difference_in_changes_between_members_as_percent_of_their_mean_size": 94.4}, "HSE06-D3 against r²SCAN+rVV10": {"on_each_member's_sign": {"agree": 3, "disagree": 0}, "on_each_pair's_order": {"agree": 2, "disagree": 0, "too_close_to_tell": 1}, "mean_difference": 0.0233, "mean_absolute_difference_as_percent_of_the_mean_size": 2.5, "mean_absolute_difference_in_changes_between_members_as_percent_of_their_mean_size": 55.6}, "ωB97M-V against r²SCAN+rVV10": {"on_each_member's_sign": {"agree": 3, "disagree": 0}, "on_each_pair's_order": {"agree": 2, "disagree": 0, "too_close_to_tell": 1}, "mean_difference": 0.0167, "mean_absolute_difference_as_percent_of_the_mean_size": 2.1, "mean_absolute_difference_in_changes_between_members_as_percent_of_their_mean_size": 38.9}}}]}